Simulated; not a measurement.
{"formula": "Cs2AgLuBr6", "space_group": "Fm-3m", "property": "Bader charges", "method": {"name": "r²SCAN+rVV10, with Bader's analysis of the density", "program": "our DFT code", "known_error": "In our tests on over 100 crystals, our DFT code's and VASP's mean charges of an element differed by 0.01 e in the median, and by about 0.3 e at most, in perchlorates, where our DFT code's match a calculation with all the electrons."}, "notes": ["A Bader charge is not an oxidation state: in a salt it's usually smaller, and in an alloy it also counts how the atoms share the space.", "Our own script averages the atoms' charges, and gives any maximum of the density on a bond between two like atoms of a non-metal or metalloid to those atoms.", "The remaining notes are on the crystal's structure and ground state.", "r²SCAN+rVV10 puts Cu's and Ag's filled d levels too high, so such a compound's gap is typically 1 to 2 eV too narrow, and can close."], "values": {"mean_charges_e": {"Cs": 0.87, "Ag": 0.57, "Lu": 2.02, "Br": -0.72}, "mean_basin_volumes_Å3": {"Cs": 39.5, "Ag": 19.1, "Lu": 13.8, "Br": 37.8}}, "structure": {"cell": {"a": 11.064}, "sites": [["Cs", "8c", 0.25, 0.25, 0.25], ["Ag", "4a", 0, 0, 0], ["Lu", "4b", 0.5, 0.5, 0.5], ["Br", "24e", 0.2542, 0, 0]], "relaxed_in": "r²SCAN+rVV10", "starting_structure": "a guess, made by putting other elements into another crystal's structure, and relaxing or resizing it with learned potentials"}, "ground_state": {"method": "r²SCAN+rVV10", "program": "our DFT code", "energy_above_hull_meV_per_atom": 0, "magnetic_order": "none"}, "run_times": {"this_property": ["Our DFT code, r²SCAN+rVV10 single point with Bader charges (10 atoms, 5×5×5 k-mesh): 20 s on 4 vCPUs (Intel Xeon)."]}}